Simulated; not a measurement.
{"property": "energy of slip along a plane", "host": "VSi2", "host_structure": "C40", "slip": "slip by 1/3[2 -1 -1 0] on (0 1 -1 0)", "series": ["The slip by 1/3[2 -1 -1 0] on (0 1 -1 0) in C40 crystals", "Slip in C40 VSi2"], "definition": "It's the generalised stacking-fault energy: the excess over the perfect crystal, for each unit of area, as the crystal above a plane slips on that below. Its highest value is the unstable fault energy, and isn't a dislocation's Peierls barrier. On the straight path the atoms and the cell relax only along the normal. Its second half mirrors its first. On the free path they also relax sideways, at right angles to the vector. No atom relaxes along the vector, and the plane keeps its smallest cell, so a lower route may exist. This slip was chosen for its wide gap and short vector, and needn't be one that the crystal uses. Where the plane has unlike gaps between its layers of atoms, the curve is for one of them, which the structure shows.", "method": "r²SCAN, with plane waves and PAW, in a leaning periodic cell of 54 atoms with no vacuum, and one slip plane in its 24 Å. The learned potential PET-MAD mapped 187 shifts, up to 1.6 Å to either side of the straight path, in each of 2 gaps between atomic planes, and chose the gap. Its lowest route gave the free path's starts. The plane waves faded out smoothly about a cutoff of 390 eV, with Gaussian smearing of 0.2 eV, and energies are taken to zero width. It was relaxed on 7×5×1 k-points, and its energy is on 12×9×2. The DFT code's search for lower electronic states ran on each final structure, on the coarser mesh, and included magnetic ones. PBEsol, RPBE and LDA repeated the highest points as single points on r²SCAN's structures, at 360, 360 and 360 eV. The structures were scaled by 0.999 for PBEsol, 1.013 for RPBE and 0.992 for LDA, which brings the pure host to that functional's own volume. There is no spin–orbit coupling, and no vibration or temperature. Neighbours are listed out to 3.01 Å, or to 1.22 times the nearest one's distance if that is more.", "known_errors": "The energy of slip hasn't been checked against measurements. Cells half as long again moved six curves' tops by 0.3% on average. A search on a wider grid, with about four times the points, found no lower unbroken path for any of 20 curves drawn at random.", "doubts": ["Some of these results are doubtful; see the notes after them."], "geometry_r2SCAN": {"vector_in_the_printed_cells_ang": [-4.529, 0.0, 0.0], "its_length_ang": 4.529, "gap_between_the_atomic_planes_ang": 0.638}, "straight_path": {"highest_energy_mJ_per_m2": {"r2SCAN": 2929, "PBEsol": 3050, "RPBE": 2673, "LDA": 3097}, "agreement": "The methods agree on the sign. They span 424, or 14% of their mean size.", "its_share_of_the_vector": 0.25, "steepest_slope_r2SCAN_GPa": 42.52, "curve_r2SCAN": {"share_of_the_vector": [0.062, 0.125, 0.188, 0.25, 0.312, 0.375, 0.438, 0.5], "energy_mJ_per_m2": [428, 1504, 2538, 2929, 2827, 2675, 2564, 2524], "restoring_stress_GPa": [29.32, 42.52, 27.09, 1.51, -5.28, -4.81, -2.78, 0.0], "expansion_along_the_normal_ang": [0.02, 0.15, 0.44, 0.81, 0.98, 1.04, 1.07, 1.08], "largest_moment_muB": [0.0, 0.0, 0.0, 1.54, 1.87, 1.88, 1.88, 1.88], "shortest_distance_across_the_plane_ang": ["Si–Si 2.36", "Si–Si 2.27", "Si–Si 2.31", "Si–Si 2.38", "Si–Si 2.37", "Si–Si 2.36", "Si–Si 2.36", "Si–Si 2.36"]}, "at_the_highest_point_r2SCAN": {"on_the_coarser_mesh_mJ_per_m2": 2938, "nearest_inequivalent_atoms": [{"element": "Si", "height_ang": -1.42, "neighbours_ang": "1 Si at 2.447, 1 V at 2.456, 1 Si at 2.479, 1 V at 2.498, 1 V at 2.581, 1 Si at 2.594, 1 V at 2.627", "bader_charge_e": -0.44, "moment_muB": 0.02}, {"element": "Si", "height_ang": -1.39, "neighbours_ang": "1 Si at 2.380, 1 Si at 2.455, 2 V at 2.489, 1 V at 2.585, 1 Si at 2.620, 1 V at 2.630", "bader_charge_e": -0.43, "moment_muB": 0.02}, {"element": "V", "height_ang": -0.76, "neighbours_ang": "1 Si at 2.489, 1 Si at 2.498, 1 Si at 2.518, 2 Si at 2.577, 1 Si at 2.594, 1 Si at 2.628", "bader_charge_e": 0.9, "moment_muB": 1.54}, {"element": "Si", "height_ang": 0.73, "neighbours_ang": "1 Si at 2.380, 1 V at 2.499, 1 Si at 2.500, 1 V at 2.588, 1 Si at 2.615, 1 V at 2.634", "bader_charge_e": -0.36, "moment_muB": 0.02}, {"element": "Si", "height_ang": 0.76, "neighbours_ang": "1 V at 2.466, 1 Si at 2.479, 1 Si at 2.494, 2 V at 2.595, 1 Si at 2.601, 1 V at 2.643", "bader_charge_e": -0.45, "moment_muB": 0.02}, {"element": "Si", "height_ang": 1.49, "neighbours_ang": "1 V at 2.454, 1 V at 2.463, 1 Si at 2.494, 1 Si at 2.500, 1 V at 2.518, 1 V at 2.544, 2 Si at 2.578", "bader_charge_e": -0.57, "moment_muB": 0.02}], "cell_ang": [[4.529, 0.0, 0.0], [0.0, 6.328, 0.0], [-1.132, 0.0, 24.349]], "atoms_ang": ["Si 3.423 1.055 0.269", "Si 1.106 5.273 0.269", "Si 0.000 3.164 0.907", "V 1.132 1.055 1.592", "V 3.397 5.273 1.592", "Si 2.265 3.164 2.278", "Si 3.370 1.055 2.915", "Si 1.159 5.273 2.915", "V 0.000 3.164 3.554", "Si 1.159 1.055 4.191", "Si 3.370 5.273 4.192", "Si 2.265 3.164 4.832", "V 3.397 1.055 5.514", "V 1.132 5.273 5.513", "Si 0.000 3.164 6.198", "Si 1.106 1.055 6.841", "Si 3.423 5.273 6.843", "V 2.265 3.164 7.482", "Si 3.423 1.055 8.108", "Si 1.106 5.273 8.117", "Si 0.000 3.164 8.741", "V 1.132 1.055 9.416", "V 3.397 5.273 9.443", "Si 2.265 3.164 10.140", "Si 3.370 1.055 10.701", "Si 1.159 5.273 10.736", "V 0.000 3.164 11.369", "Si 0.026 1.055 12.879", "Si 2.238 5.273 12.857", "Si 1.132 3.164 13.618", "V 2.265 1.055 14.197", "V 0.000 5.273 14.157", "Si 3.397 3.164 14.849", "Si -0.026 1.055 15.480", "Si 2.291 5.273 15.471", "V 1.132 3.164 16.162", "Si 2.291 1.055 16.764", "Si -0.026 5.273 16.759", "Si 3.397 3.164 17.400", "V 0.000 1.055 18.096", "V 2.265 5.273 18.092", "Si 1.132 3.164 18.783", "Si 2.238 1.055 19.416", "Si 0.026 5.273 19.416", "V 3.397 3.164 20.057", "Si 0.026 1.055 20.693", "Si 2.238 5.273 20.693", "Si 1.132 3.164 21.334", "V 2.265 1.055 22.018", "V 0.000 5.273 22.018", "Si 3.397 3.164 22.702", "Si -0.026 1.055 23.341", "Si 2.291 5.273 23.341", "V 1.132 3.164 23.979"]}}, "free_path": "It leapt 1.9 Å sideways between two points, past a ridge that wasn't calculated, so it gives no barrier.", "perfect_crystal_r2SCAN": {"space_group": "P6_222 (180)", "unstrained_cell_to_which_the_indices_refer": {"a_ang": 4.529, "b_ang": 4.529, "c_ang": 6.328, "alpha": 90.0, "beta": 90.0, "gamma": 120.0}, "bulk_modulus_at_fixed_shape_and_sites_GPa": 189, "atoms": [{"element": "Si", "neighbours_ang": "2 Si at 2.466, 2 V at 2.490, 1 Si at 2.554, 2 V at 2.600, 1 V at 2.645, 2 Si at 2.646", "bader_charge_e": -0.44}, {"element": "V", "neighbours_ang": "4 Si at 2.490, 4 Si at 2.600, 2 Si at 2.645", "bader_charge_e": 0.87}]}, "notes_on_the_results": {"doubts": ["r²SCAN gave atoms moments of up to 1.88 μB, though the host isn't a magnet. It tends to overstate metals' magnetism."]}, "run_times": ["r²SCAN relaxation of the perfect crystal, in the DFT code (9 atoms): 62 s on 8 vCPUs (AMD EPYC).", "a search of paths of slip on the learned potential PET-MAD (27 atoms): 123 s on 16 vCPUs (AMD EPYC).", "r²SCAN single points of the perfect crystal, in the DFT code (54 atoms): 248 s on 8 vCPUs (AMD EPYC).", "r²SCAN relaxations and single points along a slip, in the DFT code, 25 runs (54 atoms): 199 to 1,539 s each on 16 vCPUs (AMD EPYC).", "PBEsol search for the perfect crystal's volume, in the DFT code (9 atoms): 14 s on 8 vCPUs (AMD EPYC).", "PBEsol single points on r²SCAN's structures, in the DFT code (54 atoms): 350 s on 16 vCPUs (AMD EPYC).", "RPBE search for the perfect crystal's volume, in the DFT code (9 atoms): 20 s on 8 vCPUs (AMD EPYC).", "RPBE single points on r²SCAN's structures, in the DFT code (54 atoms): 437 s on 16 vCPUs (AMD EPYC).", "LDA search for the perfect crystal's volume, in the DFT code (9 atoms): 18 s on 8 vCPUs (AMD EPYC).", "LDA single points on r²SCAN's structures, in the DFT code (54 atoms): 330 s on 16 vCPUs (AMD EPYC)."]}